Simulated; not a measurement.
{"material": "R3c LiTaO₃(11-20) on P-3m1 CaCd₂Sb₂(10-11)", "family": "junctions of semiconductors and insulators", "design": {"substrate": "CaCd2Sb2", "film": "LiTaO3", "fit": 1}, "method": "One abrupt interface between two stoichiometric slabs in vacuum, at 0 K, with the film strained to the substrate. Indices are on the axes of each space group's standard setting. Each crystal was relaxed beforehand in r²SCAN+rVV10 in VASP. The learned potential PET-MAD ranked its faces and endings, and with D3 chose the arrangement, and but for magnetic metals and some other magnets set the film's thinning and inner displacements and each slab's far face, which DFT holds as they are. r²SCAN+rVV10 in our DFT code (PAW, 480 eV, dipole correction) relaxed up to 6 Å on each side of the interface, and the same atoms of each slab alone, for up to three pairs of endings. The values are those of the pair with the highest work of separation less the cost of its two cuts, which is the potential's less what the bare slabs gain in DFT. That pair's bare film is then compared, by its shape, with a table, made once beforehand, of the substrates that this library's calculations relaxed for the same cut of its face. Here the most like of them lies clearly above the lowest in a cell that tiles this one, of those with no more paired anions. So the film is also started from that lowest slab, strained to fit, and relaxed and run in the same way as the search's. It ends 0.10 J/m² lower, so the work of separation, the film's bare levels and the dipole are that film's. The field that carries the film's band edges to the interface in the joined cell is still fitted with the search's own film. Band edges are those of the unstrained bulk crystals in HSE06, plus any spin–orbit shift, lined up by the atoms' potentials in each slab's middle, and followed to the interface along any field there. The spin–orbit shifts of CaCd₂Sb₂ and LiTaO₃ are from r²SCAN in VASP.", "check_against_measurements": {"summary": "The valence offsets were compared with published measurements on 103 pairs, whatever face was measured, and the conduction offsets on 40, many of them derived from measured gaps. They were 0.91 and 0.93 eV off (root mean square). Half of the valence offsets were within 0.38 eV, but 19 missed by over 1 eV, and the worst by 3.9 eV. Sorted afterwards, those with a face that is said to be made neutral by a partly filled plane, or with a warning of a field, did no better than predicting no change, and those with a gap of over 6 eV were about 1.2 eV off. The work and the dipole are unchecked. About a fifth of the library was added after this comparison: most of its magnets, ordered alloys and semimetals, every crystal of over 24 atoms, and those with Pr, Nd or a noble gas.", "properties": {"valence offset": {"bar": "missed, with a mean error in a change of 0.92 eV, against a bar of 0.35 and 1.76 for predicting no change", "least_change_taken_as_resolved": "0.95 eV"}, "conduction offset": {"bar": "missed, with a mean error in a change of 0.70 eV, against a bar of 0.35 and 1.42 for predicting no change", "least_change_taken_as_resolved": "0.95 eV"}}}, "known_limit": "Our DFT code often warns that a k-mesh, which is shifted off Γ, lacks the crystal's symmetry. For 107 bulk crystals with that warning, the HSE06 gaps were within 0.1 eV of VASP's. Its effect on the slabs is untested.", "warnings": ["Nothing tests how far the two crystals would react in time, or whether this interface could be grown. Other faces, endings or oxygen contents can give very different values."], "caution": "Some of these results are doubtful; see the notes after them.", "substrate": {"formula": "CaCd2Sb2", "space_group": "P-3m1", "lattice_lengths_A": [4.666, 4.666, 7.579], "face": "(10-11)", "cells_in_the_ending": 1, "outer_planes_before_relaxing": "Cd, Sb at 0.7 Å, Ca at 1.1 Å, Sb at 1.4 Å", "on_the_relaxed_bare_face": "each element's outermost atom lies at a depth of 0.0 Å for Cd, 0.0 Å for Sb and 0.6 Å for Ca", "hse06_gap_eV": 0.58, "r2scan_rvv10_gap_without_spin_orbit_coupling_eV": 0.54, "spin_orbit_coupling_included": true, "bare_ionisation_energy_eV": 3.87, "bare_electron_affinity_eV": 3.29}, "film": {"formula": "LiTaO3", "space_group": "R3c", "lattice_lengths_A": [5.113, 5.113, 13.757], "face": "(11-20)", "cells_in_the_ending": 1, "outer_planes_before_relaxing": "O₂, O at 0.3 Å, Li₂Ta₂ at 1.0 Å, O₂ at 1.8 Å", "on_the_relaxed_bare_face": "each element's outermost atom lies at a depth of 0.0 Å for Li, 0.1 Å for O and 1.4 Å for Ta", "note": "The lattice lengths are the unstrained crystal's, and the bare levels the strained film's.", "hse06_gap_eV": 5.23, "r2scan_rvv10_gap_without_spin_orbit_coupling_eV": 4.32, "spin_orbit_coupling_included": true, "bare_ionisation_energy_eV": 8.01, "bare_electron_affinity_eV": 2.78}, "fit": "2 cells of LiTaO₃(11-20) on 2 of CaCd₂Sb₂(10-11), with [1-100] along [2-1-1-3], in 80.1 Å² and 230 atoms; the film is strained by +2.5% and −3.7% in the plane and +0.5% along its normal", "values": {"valence_offset_eV": -4.52, "conduction_offset_eV": 0.13, "work_of_separation_J_per_m2": 0.77, "shortest_distance_across_A": 2.24, "interface_dipole_eV": -0.38, "alignment": "between types I and II, as the two conduction edges are nearly level"}, "standard_errors": {}, "definitions": {"valence_offset_eV": "The film's valence edge less the substrate's.", "conduction_offset_eV": "The film's conduction edge less the substrate's.", "work_of_separation_J_per_m2": "The energy to part the interface into two relaxed slabs, with the film still strained.", "shortest_distance_across_A": "The shortest distance between an atom of the substrate and one of the film.", "interface_dipole_eV": "How far joining raises the film's levels against the substrate's, from where a common vacuum level puts them."}, "search": ["the learned potential PET-MAD, with D3's dispersion, relaxed 32 placings of 2 pairs of endings, and has a work of separation of 0.98 J/m² for this one, against its own bare slabs", "CaCd₂Sb₂ ends, before relaxing and in one cell of its face, in Cd, Sb at 0.7 Å, Ca at 1.1 Å, Sb at 1.4 Å", "LiTaO₃ ends, before relaxing and in one cell of its face, in O₂, O at 0.3 Å, Li₂Ta₂ at 1.0 Å, O₂ at 1.8 Å"], "other_endings": ["with LiTaO₃ ending in O, O at 0.7 Å, O at 1.0 Å, Li₂Ta₂ at 1.6 Å (the cut goes through a plane of O₃, and leaves it partly filled, with O), the search's own cells rank 0.13 J/m² behind in the same DFT, and that pair was taken no further"], "bonding": "shortest distance across 2.24 Å (O–Ca, the film's atom first); contacts within 1.17 times their covalent radii and 0.7 Å of both atoms' shortest: O–Ca 2.5 per nm² at 2.24 Å, O–Cd 1.2 per nm² at 2.36 Å, Li–Cd 1.2 per nm² at 3.09 Å, Ta–Sb 2.5 per nm² at 3.31–3.36 Å", "structure": {"cell_A": [[2.333, 8.589, 0.0], [-9.332, 0.0, 0.0], [0.0, 0.0, 57.6]], "symbols": "Cd Sb Ca Sb Cd Cd Sb Ca Sb Cd Cd Sb Ca Sb Cd Cd Sb Ca Sb Cd Cd Sb Ca Sb Cd Cd Sb Ca Sb Cd Cd Sb Ca Sb Cd Cd Sb Ca Sb Cd Cd Sb Ca Sb Cd Cd Sb Ca Sb Cd Cd Sb Ca Sb Cd Cd Sb Ca Sb Cd Cd Sb Ca Sb Cd Cd Sb Ca Sb Cd O O O Li Li Ta Ta O O O O O O Li Li Ta Ta O O O O O O Li Li Ta Ta O O O O O O Li Li Ta Ta O O O O O O Li Li Ta Ta O O O O O O Li Li Ta Ta O O O O O O Li Li Ta Ta O O O O O O Li Li Ta Ta O O O O O O Li Li Ta Ta O O O O O O Li Li Ta Ta O O O O O O Li Li Ta Ta O O O O O O Li Li Ta Ta O O O O O O Li Li Ta Ta O O O O O O Li Li Ta Ta O O O O O O Li Li Ta Ta O O O O O O Li Li Ta Ta O O O", "substrate_atoms": 70, "positions_from_the_learned_potential_A": [[-4.67, 2.03, 6.73], [-2.34, 3.58, 6.85], [-4.67, 5.71, 7.42], [-2.34, 7.91, 7.46], [-2.34, 0.67, 8.46], [-2.33, 3.91, 9.7], [-4.67, 5.42, 10.54], [-2.33, 7.67, 10.81], [-2.33, 1.3, 11.2], [-4.67, 2.83, 11.92], [-4.67, 5.83, 13.37], [-2.33, 7.36, 14.08], [-2.33, 0.98, 14.42], [-4.67, 3.2, 14.77], [-2.33, 4.73, 15.48], [-2.33, 7.73, 16.93], [-2.33, 0.67, 17.65], [-4.67, 2.89, 17.99], [-2.33, 5.1, 18.34], [-4.67, 6.63, 19.05], [-2.33, 1.04, 20.5], [-4.67, 2.57, 21.21], [-2.33, 4.79, 21.56], [-4.67, 7.0, 21.9], [-2.33, 8.53, 22.61], [-4.67, 2.94, 24.06], [-2.35, 4.48, 24.7], [-4.69, 6.68, 25.19], [-4.67, 0.29, 25.4], [-2.32, 1.79, 26.02], [-2.37, 5.11, 27.49], [-4.72, 6.57, 28.52], [-2.27, 8.58, 28.66], [-2.32, 2.23, 28.75], [-4.54, 3.84, 29.19], [-0.0, 2.03, 6.73], [-7.0, 3.58, 6.85], [-0.0, 5.71, 7.42], [-7.0, 7.91, 7.46], [-7.0, 0.67, 8.46], [-7.0, 3.91, 9.7], [0.0, 5.42, 10.54], [-7.0, 7.67, 10.81], [-7.0, 1.3, 11.2], [0.0, 2.83, 11.92], [-0.0, 5.83, 13.37], [-7.0, 7.36, 14.08], [-7.0, 0.98, 14.42], [-0.0, 3.2, 14.77], [-7.0, 4.73, 15.48], [-7.0, 7.73, 16.93], [-7.0, 0.67, 17.65], [-0.0, 2.89, 17.99], [-7.0, 5.1, 18.34], [0.0, 6.63, 19.05], [-7.0, 1.04, 20.5], [0.0, 2.57, 21.21], [-7.0, 4.79, 21.56], [-0.0, 7.0, 21.9], [-7.0, 8.53, 22.61], [-0.0, 2.94, 24.06], [-7.0, 4.41, 24.78], [0.02, 6.68, 25.19], [0.05, 0.33, 25.42], [-6.93, 1.79, 26.32], [-6.96, 5.15, 27.53], [-0.02, 6.44, 28.43], [-0.06, 0.08, 28.71], [-6.89, 2.18, 29.16], [0.07, 3.68, 28.98], [-6.53, 1.41, 50.87], [-2.15, 2.43, 50.76], [0.17, 8.3, 50.75], [-4.0, 2.35, 50.22], [-4.5, 8.27, 50.24], [-1.19, 1.16, 49.88], [-1.22, 7.18, 50.01], [0.39, 2.3, 49.95], [-4.43, 0.49, 49.09], [-3.75, 3.82, 48.9], [-1.96, 1.52, 48.21], [-6.4, 2.54, 48.31], [-1.19, 4.29, 48.14], [-8.07, 1.93, 47.24], [-5.35, 3.98, 47.36], [-5.35, 0.87, 47.52], [-2.6, 3.22, 47.38], [-4.2, 2.22, 46.74], [-3.35, 4.84, 46.44], [-2.57, 8.0, 46.42], [-6.66, 1.63, 45.84], [-1.68, 2.67, 45.76], [-2.44, 0.11, 45.52], [-3.56, 1.97, 44.82], [-4.15, 8.41, 44.83], [-0.79, 0.97, 44.85], [-1.37, 7.41, 44.81], [0.48, 2.25, 44.14], [-4.58, 0.53, 43.9], [-3.75, 3.76, 43.83], [-2.0, 1.61, 43.26], [-6.33, 2.68, 43.19], [-1.27, 4.4, 42.95], [-8.23, 1.97, 42.25], [-5.31, 4.12, 42.26], [-5.46, 0.97, 42.28], [-2.54, 3.12, 42.24], [-4.19, 2.25, 41.57], [-3.41, 4.83, 41.33], [-2.59, 8.06, 41.26], [-6.67, 1.61, 40.69], [-1.66, 2.68, 40.62], [-2.44, 0.11, 40.38], [-3.56, 1.97, 39.68], [-4.15, 8.41, 39.7], [-0.79, 0.97, 39.71], [-1.37, 7.41, 39.67], [0.48, 2.25, 39.0], [-4.58, 0.53, 38.76], [-3.75, 3.76, 38.69], [-2.0, 1.61, 38.12], [-6.33, 2.68, 38.05], [-1.27, 4.4, 37.81], [-8.23, 1.97, 37.11], [-5.31, 4.12, 37.13], [-5.46, 0.97, 37.14], [-2.54, 3.12, 37.1], [-4.19, 2.25, 36.43], [-3.38, 4.82, 36.15], [-2.57, 8.06, 36.08], [-6.66, 1.57, 35.52], [-1.66, 2.63, 35.46], [-2.46, 0.09, 35.13], [-3.64, 1.99, 34.54], [-4.17, 8.37, 34.48], [-0.85, 1.05, 34.55], [-1.41, 7.39, 34.52], [0.53, 2.17, 33.83], [-4.59, 0.56, 33.59], [-3.74, 3.74, 33.6], [-1.8, 1.63, 32.8], [-6.37, 2.68, 32.86], [-1.41, 4.6, 33.26], [0.14, 1.88, 31.83], [-5.2, 4.07, 32.13], [-5.35, 1.06, 31.98], [-2.4, 3.48, 32.08], [-4.11, 2.41, 31.48], [-3.12, 4.83, 31.07], [-2.34, 8.33, 30.87], [-0.69, 5.71, 50.87], [-5.65, 6.73, 50.76], [-5.66, 4.0, 50.75], [-7.5, 6.65, 50.22], [-1.0, 3.97, 50.24], [-4.69, 5.46, 49.88], [-7.06, 2.88, 50.01], [-3.11, 6.6, 49.95], [-7.93, 4.78, 49.09], [2.08, 8.11, 48.9], [-5.46, 5.81, 48.21], [-0.56, 6.84, 48.31], [-4.69, 8.58, 48.14], [-2.24, 6.23, 47.24], [0.48, 8.27, 47.36], [0.48, 5.17, 47.52], [-6.1, 7.52, 47.38], [1.63, 6.51, 46.74], [-9.18, 0.54, 46.44], [0.93, 3.7, 46.42], [-0.83, 5.92, 45.84], [-5.18, 6.97, 45.76], [-5.94, 4.4, 45.52], [-7.06, 6.26, 44.82], [-0.65, 4.12, 44.83], [-4.29, 5.27, 44.85], [-7.21, 3.12, 44.81], [-3.02, 6.55, 44.14], [1.25, 4.83, 43.9], [2.08, 8.06, 43.83], [-5.5, 5.91, 43.26], [-0.5, 6.98, 43.19], [-7.1, 0.11, 42.95], [-2.4, 6.26, 42.25], [0.52, 8.41, 42.26], [0.38, 5.27, 42.28], [-6.04, 7.41, 42.24], [1.65, 6.55, 41.57], [0.09, 0.53, 41.33], [0.91, 3.76, 41.26], [-0.84, 5.91, 40.69], [-5.16, 6.98, 40.62], [-5.94, 4.4, 40.38], [-7.06, 6.26, 39.68], [-0.65, 4.12, 39.7], [-4.29, 5.27, 39.71], [-7.21, 3.12, 39.67], [-3.02, 6.55, 39.0], [1.25, 4.83, 38.76], [2.08, 8.06, 38.69], [-5.5, 5.91, 38.12], [-0.5, 6.98, 38.05], [-7.1, 0.11, 37.81], [-2.4, 6.26, 37.11], [0.52, 8.41, 37.13], [0.38, 5.27, 37.14], [-6.04, 7.41, 37.1], [1.65, 6.55, 36.43], [0.07, 0.52, 36.13], [0.89, 3.75, 36.1], [-0.84, 5.95, 35.56], [-5.17, 6.96, 35.47], [-5.93, 4.38, 35.2], [-7.02, 6.16, 34.65], [-0.62, 4.1, 34.8], [-4.29, 5.31, 34.55], [-7.19, 3.06, 34.51], [-3.08, 6.64, 33.83], [1.23, 4.78, 33.71], [2.13, 7.94, 33.61], [-5.42, 5.84, 32.9], [-0.51, 7.03, 32.78], [-4.7, 8.51, 32.29], [-3.07, 6.64, 31.7], [-2.2, 0.05, 31.66], [0.24, 5.29, 32.25], [-6.29, 7.43, 32.07], [-7.6, 6.06, 31.37], [-0.13, 0.09, 30.92], [-0.38, 3.73, 31.26]], "relaxed_positions_A": [[-4.67, 2.03, 6.73], [-2.34, 3.58, 6.85], [-4.67, 5.71, 7.42], [-2.34, 7.91, 7.46], [-2.34, 0.67, 8.46], [-2.33, 3.91, 9.7], [-4.67, 5.42, 10.54], [-2.33, 7.67, 10.81], [-2.33, 1.3, 11.2], [-4.67, 2.83, 11.92], [-4.67, 5.83, 13.37], [-2.33, 7.36, 14.08], [-2.33, 0.98, 14.42], [-4.67, 3.2, 14.77], [-2.33, 4.73, 15.48], [-2.33, 7.73, 16.93], [-2.33, 0.67, 17.65], [-4.67, 2.89, 17.99], [-2.33, 5.1, 18.34], [-4.67, 6.63, 19.05], [-2.33, 1.04, 20.5], [-4.67, 2.57, 21.21], [-2.33, 4.79, 21.56], [-4.67, 7.0, 21.9], [-2.33, 8.53, 22.61], [-4.67, 2.94, 24.06], [-2.35, 4.48, 24.76], [-4.68, 6.7, 25.16], [-4.66, 0.3, 25.42], [-2.31, 1.81, 26.04], [-2.36, 5.13, 27.55], [-4.73, 6.54, 28.58], [-2.27, 8.58, 28.63], [-2.3, 2.22, 28.87], [-4.6, 3.79, 29.04], [-0.0, 2.03, 6.73], [-7.0, 3.58, 6.85], [-0.0, 5.71, 7.42], [-7.0, 7.91, 7.46], [-7.0, 0.67, 8.46], [-7.0, 3.91, 9.7], [0.0, 5.42, 10.54], [-7.0, 7.67, 10.81], [-7.0, 1.3, 11.2], [0.0, 2.83, 11.92], [0.0, 5.83, 13.37], [-7.0, 7.36, 14.08], [-7.0, 0.98, 14.42], [0.0, 3.2, 14.77], [-7.0, 4.73, 15.48], [-7.0, 7.73, 16.93], [-7.0, 0.67, 17.65], [0.0, 2.89, 17.99], [-7.0, 5.1, 18.34], [0.0, 6.63, 19.05], [-7.0, 1.04, 20.5], [0.0, 2.57, 21.21], [-7.0, 4.79, 21.56], [0.0, 7.0, 21.9], [-7.0, 8.53, 22.61], [0.0, 2.94, 24.06], [-7.0, 4.4, 24.83], [0.0, 6.7, 25.17], [0.05, 0.33, 25.44], [-6.95, 1.8, 26.32], [-7.0, 5.27, 27.52], [-0.04, 6.42, 28.54], [-0.04, 0.08, 28.7], [-6.87, 2.17, 29.21], [0.11, 3.65, 28.94], [-6.53, 1.42, 50.85], [-2.15, 2.44, 50.74], [0.16, 8.3, 50.73], [-4.01, 2.36, 50.2], [-4.51, 8.27, 50.22], [-1.2, 1.17, 49.86], [-1.23, 7.18, 49.99], [0.38, 2.31, 49.93], [-4.44, 0.49, 49.07], [-3.75, 3.82, 48.88], [-1.97, 1.52, 48.2], [-6.4, 2.55, 48.29], [-1.19, 4.29, 48.13], [-8.08, 1.94, 47.22], [-5.36, 3.98, 47.34], [-5.36, 0.88, 47.5], [-2.61, 3.23, 47.36], [-4.21, 2.22, 46.72], [-3.35, 4.84, 46.42], [-2.58, 8.0, 46.41], [-6.67, 1.63, 45.82], [-1.69, 2.67, 45.74], [-2.44, 0.11, 45.5], [-3.57, 1.97, 44.8], [-4.15, 8.41, 44.82], [-0.8, 0.98, 44.83], [-1.38, 7.42, 44.79], [0.47, 2.26, 44.12], [-4.59, 0.54, 43.88], [-3.76, 3.76, 43.81], [-2.01, 1.62, 43.24], [-6.34, 2.69, 43.17], [-1.28, 4.4, 42.93], [-8.24, 1.97, 42.23], [-5.32, 4.12, 42.25], [-5.46, 0.98, 42.26], [-2.55, 3.12, 42.22], [-4.19, 2.26, 41.55], [-3.42, 4.83, 41.31], [-2.6, 8.06, 41.24], [-6.68, 1.62, 40.67], [-1.67, 2.69, 40.6], [-2.44, 0.11, 40.36], [-3.57, 1.97, 39.67], [-4.15, 8.41, 39.68], [-0.8, 0.98, 39.69], [-1.38, 7.42, 39.65], [0.47, 2.26, 38.98], [-4.59, 0.54, 38.74], [-3.76, 3.76, 38.67], [-2.01, 1.62, 38.1], [-6.34, 2.69, 38.03], [-1.28, 4.4, 37.79], [-8.24, 1.97, 37.1], [-5.32, 4.12, 37.11], [-5.46, 0.98, 37.12], [-2.55, 3.12, 37.08], [-4.19, 2.26, 36.41], [-3.4, 4.81, 36.17], [-2.57, 8.07, 36.09], [-6.67, 1.58, 35.52], [-1.65, 2.63, 35.47], [-2.47, 0.1, 35.14], [-3.62, 1.97, 34.49], [-4.17, 8.35, 34.46], [-0.85, 1.03, 34.52], [-1.41, 7.4, 34.48], [0.53, 2.17, 33.84], [-4.61, 0.53, 33.58], [-3.71, 3.73, 33.59], [-1.8, 1.61, 32.83], [-6.37, 2.67, 32.85], [-1.4, 4.61, 33.21], [0.18, 1.87, 31.8], [-5.19, 4.08, 32.06], [-5.35, 1.06, 31.94], [-2.39, 3.48, 31.99], [-4.1, 2.4, 31.5], [-3.15, 4.86, 31.1], [-2.29, 8.34, 30.85], [-0.7, 5.71, 50.85], [-5.65, 6.73, 50.74], [-5.67, 4.01, 50.73], [-7.51, 6.65, 50.2], [-1.01, 3.98, 50.22], [-4.7, 5.46, 49.86], [-7.06, 2.88, 49.99], [-3.12, 6.6, 49.93], [-7.94, 4.78, 49.07], [2.08, 8.12, 48.88], [-5.47, 5.82, 48.2], [-0.57, 6.84, 48.29], [-4.69, 8.59, 48.13], [-2.25, 6.23, 47.22], [0.48, 8.28, 47.34], [0.47, 5.17, 47.5], [-6.11, 7.52, 47.36], [1.62, 6.52, 46.72], [-9.18, 0.54, 46.42], [0.92, 3.71, 46.41], [-0.83, 5.92, 45.82], [-5.19, 6.97, 45.74], [-5.94, 4.4, 45.5], [-7.07, 6.26, 44.8], [-0.65, 4.12, 44.82], [-4.3, 5.27, 44.83], [-7.21, 3.12, 44.79], [-3.03, 6.55, 44.12], [1.24, 4.83, 43.88], [2.07, 8.06, 43.81], [-5.51, 5.91, 43.24], [-0.5, 6.98, 43.17], [-7.11, 0.11, 42.93], [-2.41, 6.26, 42.23], [0.51, 8.41, 42.25], [0.37, 5.27, 42.26], [-6.05, 7.42, 42.22], [1.64, 6.55, 41.55], [0.08, 0.54, 41.31], [0.9, 3.76, 41.24], [-0.85, 5.91, 40.67], [-5.17, 6.98, 40.6], [-5.94, 4.4, 40.36], [-7.07, 6.26, 39.67], [-0.65, 4.12, 39.68], [-4.3, 5.27, 39.69], [-7.21, 3.12, 39.65], [-3.03, 6.55, 38.98], [1.24, 4.83, 38.74], [2.07, 8.06, 38.67], [-5.51, 5.91, 38.1], [-0.5, 6.98, 38.03], [-7.11, 0.11, 37.79], [-2.41, 6.26, 37.1], [0.51, 8.41, 37.11], [0.37, 5.27, 37.12], [-6.05, 7.42, 37.08], [1.64, 6.55, 36.41], [0.06, 0.51, 36.14], [0.89, 3.75, 36.11], [-0.84, 5.95, 35.55], [-5.17, 6.95, 35.48], [-5.93, 4.37, 35.21], [-7.0, 6.16, 34.63], [-0.62, 4.09, 34.76], [-4.28, 5.27, 34.52], [-7.18, 3.07, 34.49], [-3.08, 6.64, 33.85], [1.22, 4.77, 33.69], [2.15, 7.94, 33.62], [-5.42, 5.82, 32.93], [-0.48, 7.03, 32.78], [-4.67, 8.45, 32.25], [-3.14, 6.68, 31.64], [-2.23, 0.09, 31.59], [0.23, 5.28, 32.22], [-6.3, 7.42, 32.05], [-7.56, 6.03, 31.37], [-0.14, 0.09, 30.93], [-0.37, 3.71, 31.25]], "largest_force_eV_per_A": 0.038}, "notes_on_the_results": {"warnings": ["The joined cell has rearranged, moving an atom of O in LiTaO₃ by 1.3 Å, and another search could end elsewhere.", "Alone, the slab of LiTaO₃ has rearranged, moving an atom of O by 2.8 Å. Its bare levels are that slab's, and the work is measured against it.", "The joined cell is the search's own, and wasn't started again from the lower bare film, so it may not be the lowest. A lower one would have a higher work, and could have another line-up and dipole.", "The comparison with measurements had each search's own bare slabs and joined cell, so it doesn't test a work that is found this way."]}, "run_times": ["structure search with the learned potential PET-MAD and D3 (230 atoms): 635 s on 16 vCPUs (AMD EPYC).", "r²SCAN+rVV10 potentials and edges of a bulk crystal in our DFT code, 2 runs (5 to 10 atoms): 4 to 17 s each on 16 vCPUs (AMD EPYC, Intel Xeon).", "HSE06 band edges of a bulk crystal in our DFT code, 2 runs (5 to 10 atoms): 7 to 10 s each on 16 vCPUs (AMD EPYC).", "r²SCAN+rVV10 relaxation of a slab in our DFT code, 5 runs (70 to 230 atoms): 97 to 2,093 s each on 16 vCPUs (Intel Xeon).", "r²SCAN+rVV10 single point of a slab in our DFT code, 2 runs (230 atoms): 633 to 769 s each on 60 vCPUs (Intel Xeon).", "r²SCAN+rVV10 single point of a slab in our DFT code, 3 runs (70 to 160 atoms): 132 to 333 s each on 16 vCPUs (Intel Xeon).", "r²SCAN+rVV10 relaxation of the film that starts from the table's slab in our DFT code (160 atoms): 169 s on 16 vCPUs (Intel Xeon).", "r²SCAN+rVV10 single point of the film that starts from the table's slab in our DFT code (160 atoms): 242 s on 16 vCPUs (Intel Xeon).", "HSE06 band edges of CaCd₂Sb₂, at listed points and over the zone, in our DFT code (5 atoms): 13 s on 16 vCPUs (AMD EPYC).", "HSE06 band edges of LiTaO₃, at listed points and over the zone, in our DFT code (10 atoms): 19 s on 16 vCPUs (AMD EPYC)."]}